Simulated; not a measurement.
{"formula": "LaNiAl9", "space_group": "P6_3/mmc", "property": "plasma frequency and Fermi velocity", "method": {"name": "r²SCAN", "program": "The DFT code and BoltzTraP2 26.3.1", "known_error": "In our tests on 28 metals, its plasma frequencies missed the measured ones by 13% in the median and were mostly too high, most of all in the magnets Fe and FeSn, at 1.7 and 2.6 times the measured."}, "notes": ["BoltzTraP2 interpolated the bands from 324 irreducible k-points. The sums over the Fermi surface are at 300 K, without spin–orbit coupling. The plasma frequency is Drude's, unscreened. All electrons are taken to have one mean free path λ, which isn't calculated. Correlations that make electrons heavier are left out."], "values": {"plasma_frequency_eV": 3.85, "rms_fermi_velocity_1e5_m_per_s": 4.85, "resistivity_times_mean_free_path_1e-16_ohm_m2": 17.6, "lowest_plasma_frequency_eV": 3.01, "highest_plasma_frequency_eV": 4.2, "resistivity_times_mean_free_path_along_best_axis_1e-16_ohm_m2": 15.5, "resistivity_times_mean_free_path_along_worst_axis_1e-16_ohm_m2": 24.1}, "structure": {"cell": {"a": 7.457, "c": 8.041}, "sites": [["La", "2b", 0, 0, 0.25], ["Ni", "2c", "1/3", "2/3", 0.25], ["Al", "6h", 0.5246, 0.0492, 0.25], ["Al", "12k", 0.2093, 0.4186, 0.0159]], "relaxed_in": "r²SCAN", "starting_structure": "a guess, made by putting other elements into another crystal's structure, and relaxing or resizing it with learned potentials"}, "ground_state": {"method": "r²SCAN", "program": "dft", "energy_above_hull_meV_per_atom": 17, "magnetic_order": "none"}, "notes_on_the_results": {"notes": ["The plasma frequency is 4.20 eV in the ab plane and 3.01 along c, with a root mean square of 3.85. On their own k-mesh, these sums have 0.42 states per eV and atom at the Fermi level.", "The resistivity times λ is 15.5 × 10⁻¹⁶ Ω m² in the ab plane and 24.1 along c, with a harmonic mean of 17.6."]}, "run_times": {"this_property": ["r²SCAN single point with band energies, 7 runs (22 atoms, 135 k-points): from 7 s (bands at 32 k-points) to 27 s (bands at 320 k-points) on 16 vCPUs (AMD EPYC), summing to 2.3 min.", "BoltzTraP2, band interpolation and Boltzmann transport, 4 runs (22 atoms, 12 bands): from 5 s (140 irreducible k-points) to 6 s (324 irreducible k-points) on 4 vCPUs (Intel Xeon), summing to 23 s.", "Together these used 38 vCPU-minutes."]}}